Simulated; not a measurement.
{"material": "F-43m InSb(110) on P-4m2 Si₃Ge(112) [diamond structure (110)]", "family": "junctions of semiconductors and insulators", "design": {"substrate": "Si3Ge", "film": "InSb", "fit": 1}, "method": "One abrupt interface between two stoichiometric slabs in vacuum, at 0 K, with the film strained to the substrate. Indices are on the axes of each space group's standard setting. Each crystal was relaxed beforehand in r²SCAN+rVV10 in VASP. The learned potential PET-MAD ranked its faces and endings, and with D3 chose the arrangement, and but for magnetic metals and some other magnets set the film's thinning and inner displacements and each slab's far face, which DFT holds as they are. r²SCAN+rVV10 in our DFT code (PAW, 480 eV, dipole correction) relaxed up to 6 Å on each side of the interface, and the same atoms of each slab alone, for up to three pairs of endings. The values are those of the pair with the highest work of separation less the cost of its two cuts, which is the potential's less what the bare slabs gain in DFT. Band edges are those of the unstrained bulk crystals in HSE06, plus any spin–orbit shift from r²SCAN in VASP, lined up by the atoms' potentials in each slab's middle, and followed to the interface along any field there.", "check_against_measurements": {"summary": "The valence offsets were compared with published measurements on 103 pairs, whatever face was measured, and the conduction offsets on 40, many of them derived from measured gaps. They were 0.91 and 0.93 eV off (root mean square). Half of the valence offsets were within 0.38 eV, but 19 missed by over 1 eV, and the worst by 3.9 eV. Sorted afterwards, those with a face that is said to be made neutral by a partly filled plane, or with a warning of a field, did no better than predicting no change, and those with a gap of over 6 eV were about 1.2 eV off. The work and the dipole are unchecked. About a fifth of the library was added after this comparison: most of its magnets, ordered alloys and semimetals, every crystal of over 24 atoms, and those with Pr, Nd or a noble gas.", "properties": {"valence offset": {"bar": "missed, with a mean error in a change of 0.92 eV, against a bar of 0.35 and 1.76 for predicting no change", "least_change_taken_as_resolved": "0.95 eV"}, "conduction offset": {"bar": "missed, with a mean error in a change of 0.70 eV, against a bar of 0.35 and 1.42 for predicting no change", "least_change_taken_as_resolved": "0.95 eV"}}}, "known_limit": "Our DFT code often warns that a k-mesh, which is shifted off Γ, lacks the crystal's symmetry. For 107 bulk crystals with that warning, the HSE06 gaps were within 0.1 eV of VASP's. Its effect on the slabs is untested.", "warnings": ["Si₃Ge is a small ordered cell, which stands for a crystal whose mixed atoms are usually disordered. Its gap and band edges may differ from a random one's by a few tenths of an eV.", "Nothing tests how far the two crystals would react in time, or whether this interface could be grown. Other faces, endings or oxygen contents can give very different values."], "caution": "Some of these results are doubtful; see the notes after them.", "substrate": {"formula": "Si3Ge", "space_group": "P-4m2", "lattice_lengths_A": [3.868, 3.868, 5.496], "face": "(112)", "cells_in_the_ending": 1, "outer_planes_before_relaxing": "Si₃Ge, Si₃Ge at 2.0 Å", "on_the_relaxed_bare_face": "each element's outermost atom lies at a depth of 0.0 Å for Ge and 0.3 Å for Si", "hse06_gap_eV": 0.82, "r2scan_rvv10_gap_without_spin_orbit_coupling_eV": 0.47, "spin_orbit_coupling_included": true, "bare_ionisation_energy_eV": 5.23, "bare_electron_affinity_eV": 4.41}, "film": {"formula": "InSb", "space_group": "F-43m", "lattice_lengths_A": [6.528, 6.528, 6.528], "face": "(110)", "cells_in_the_ending": 1, "outer_planes_before_relaxing": "InSb, InSb at 2.3 Å", "on_the_relaxed_bare_face": "each element's outermost atom lies at a depth of 0.0 Å for Sb and 0.8 Å for In", "note": "The lattice lengths are the unstrained crystal's, and the bare levels the strained film's.", "hse06_gap_eV": 0.09, "r2scan_rvv10_gap_without_spin_orbit_coupling_eV": 0.09, "spin_orbit_coupling_included": true, "bare_ionisation_energy_eV": 4.49, "bare_electron_affinity_eV": 4.4}, "fit": "3 cells of InSb(110) on 2 of Si₃Ge(112), with [1-1-2] along [11-1], in 84.8 Å² and 164 atoms; the film is strained by −3.0% and −3.2% in the plane and +2.6% along its normal", "values": {"valence_offset_eV": 0.11, "conduction_offset_eV": -0.62, "work_of_separation_J_per_m2": 1.39, "shortest_distance_across_A": 2.56, "interface_dipole_eV": -0.63, "alignment": "between types I and II, as the two valence edges are nearly level"}, "standard_errors": {"valence_offset_eV": 0.2, "conduction_offset_eV": 0.2, "interface_dipole_eV": 0.2}, "definitions": {"valence_offset_eV": "The film's valence edge less the substrate's.", "conduction_offset_eV": "The film's conduction edge less the substrate's.", "work_of_separation_J_per_m2": "The energy to part the interface into two relaxed slabs, with the film still strained.", "shortest_distance_across_A": "The shortest distance between an atom of the substrate and one of the film.", "interface_dipole_eV": "How far joining raises the film's levels against the substrate's, from where a common vacuum level puts them.", "standard_errors": "Rough allowances for tied endings, a field in a slab, charge in r²SCAN's bands or a semimetal's gap on the k-mesh. They aren't statistical, and leave out the method's own error."}, "search": ["the learned potential PET-MAD, with D3's dispersion, relaxed 32 placings, and has a work of separation of 1.35 J/m² for this one", "Si₃Ge ends, before relaxing and in one cell of its face, in Si₃Ge, Si₃Ge at 2.0 Å", "InSb ends, before relaxing and in one cell of its face, in InSb, InSb at 2.3 Å", "Si₃Ge's indices are on its ordered cell's axes, and its (112) is the (110) face of its parent diamond structure", "the far face of Si₃Ge, away from the interface, is capped with hydrogen, which the count of atoms includes"], "other_endings": [], "bonding": "shortest distance across 2.56 Å (Sb–Si, the film's atom first); contacts within 1.17 times their covalent radii and 0.7 Å of both atoms' shortest: Sb–Si 3.5 per nm² at 2.56–2.70 Å, In–Ge 1.2 per nm² at 2.58 Å, In–Si 3.5 per nm² at 2.59–2.68 Å, Sb–Ge 1.2 per nm² at 2.80 Å", "structure": {"cell_A": [[0.0, 7.754, 0.0], [-10.941, 0.0, 0.0], [0.0, 0.0, 60.48]], "symbols": "Si Ge Si Si Si Ge Si Si Si Ge Si Si Si Ge Si Si Si Ge Si Si Si Ge Si Si Si Ge Si Si Si Ge Si Si Si Ge Si Si Si Ge Si Si Si Ge Si Si Si Ge Si Si H H H H Si Ge Si Si Si Ge Si Si Si Ge Si Si Si Ge Si Si Si Ge Si Si Si Ge Si Si Si Ge Si Si Si Ge Si Si Si Ge Si Si Si Ge Si Si Si Ge Si Si Si Ge Si Si H H H H In Sb In Sb In Sb In Sb In Sb In Sb In Sb In Sb In Sb In Sb In Sb In Sb In Sb In Sb In Sb In Sb In Sb In Sb In Sb In Sb In Sb In Sb In Sb In Sb In Sb In Sb In Sb In Sb In Sb In Sb", "substrate_atoms": 104, "positions_from_the_learned_potential_A": [[-4.06, 3.8, 8.26], [-2.75, 5.78, 8.28], [-2.75, 1.87, 8.3], [-4.12, 7.72, 8.3], [-1.36, 1.85, 10.19], [-5.46, 3.82, 10.19], [-5.47, 7.69, 10.21], [-1.37, 5.77, 10.22], [-4.1, 7.66, 12.12], [-2.74, 1.87, 12.14], [-2.73, 5.75, 12.14], [-4.1, 3.84, 12.16], [-1.37, 5.72, 14.05], [-5.47, 7.68, 14.07], [-5.47, 3.8, 14.07], [-1.37, 1.89, 14.09], [-4.1, 3.79, 15.99], [-2.74, 5.75, 16.01], [-2.74, 1.88, 16.01], [-4.1, 7.71, 16.03], [-1.37, 1.86, 17.93], [-5.47, 3.82, 17.95], [-5.47, 7.7, 17.95], [-1.37, 5.78, 17.97], [-4.1, 7.69, 19.87], [-2.74, 1.89, 19.89], [-2.74, 5.77, 19.89], [-4.1, 3.85, 19.91], [-1.37, 5.76, 21.81], [-5.47, 7.72, 21.83], [-5.47, 3.84, 21.83], [-1.37, 1.92, 21.85], [-4.1, 3.83, 23.75], [-2.74, 5.79, 23.77], [-2.74, 1.91, 23.77], [-4.1, 7.75, 23.79], [-1.45, 1.9, 25.74], [-5.41, 3.82, 25.76], [-5.4, 7.71, 25.73], [-1.42, 5.82, 25.76], [-4.1, 7.69, 27.73], [-2.75, 1.89, 27.81], [-2.7, 5.77, 27.77], [-4.14, 3.9, 27.83], [-1.18, 5.53, 29.61], [-5.65, 0.13, 29.55], [-5.78, 4.05, 29.6], [-1.08, 1.77, 29.58], [-4.94, 3.8, 7.06], [-1.85, 5.8, 7.04], [-1.89, 1.84, 7.07], [-4.99, 7.72, 7.08], [-9.53, 3.8, 8.26], [-8.22, 5.78, 8.28], [-8.22, 1.87, 8.3], [-9.59, 7.72, 8.3], [-6.83, 1.85, 10.19], [-10.94, 3.82, 10.19], [-0.0, 7.69, 10.21], [-6.84, 5.77, 10.22], [-9.57, 7.66, 12.12], [-8.21, 1.87, 12.14], [-8.2, 5.75, 12.14], [-9.57, 3.84, 12.16], [-6.84, 5.72, 14.05], [0.0, 7.68, 14.07], [0.0, 3.8, 14.07], [-6.84, 1.89, 14.09], [-9.57, 3.79, 15.99], [-8.21, 5.75, 16.01], [-8.21, 1.88, 16.01], [-9.57, 7.71, 16.03], [-6.84, 1.86, 17.93], [0.0, 3.82, 17.95], [0.0, 7.7, 17.95], [-6.84, 5.78, 17.97], [-9.57, 7.69, 19.87], [-8.21, 1.89, 19.89], [-8.21, 5.77, 19.89], [-9.57, 3.85, 19.91], [-6.84, 5.76, 21.81], [0.0, 7.72, 21.83], [0.0, 3.84, 21.83], [-6.84, 1.92, 21.85], [-9.57, 3.83, 23.75], [-8.21, 5.79, 23.77], [-8.21, 1.91, 23.77], [-9.57, 7.75, 23.79], [-6.78, 1.86, 25.65], [-0.07, 3.85, 25.65], [-0.07, 7.75, 25.66], [-6.76, 5.79, 25.68], [-9.56, 7.69, 27.47], [-8.2, 1.91, 27.53], [-8.26, 5.79, 27.44], [-9.54, 3.85, 27.47], [-7.13, 5.99, 29.43], [-10.75, 7.47, 29.52], [-10.67, 3.68, 29.45], [-7.05, 2.08, 29.59], [-10.41, 3.8, 7.06], [-7.32, 5.8, 7.04], [-7.36, 1.84, 7.07], [-10.46, 7.72, 7.08], [-2.43, 0.32, 52.6], [-5.07, 0.47, 53.44], [-2.12, 4.66, 50.85], [-1.26, 2.0, 50.73], [-2.16, 0.72, 48.41], [-4.93, 0.67, 48.41], [-2.16, 4.6, 46.04], [-1.29, 1.96, 46.04], [-2.16, 0.72, 43.67], [-4.93, 0.67, 43.67], [-2.16, 4.6, 41.3], [-1.29, 1.96, 41.3], [-2.16, 0.72, 38.93], [-4.93, 0.67, 38.93], [-2.16, 4.6, 36.57], [-1.29, 1.96, 36.57], [-2.16, 0.73, 34.22], [-4.92, 0.77, 34.33], [-2.06, 4.75, 31.91], [-1.06, 2.14, 32.11], [-9.72, 5.49, 52.6], [-1.42, 5.64, 53.44], [-9.41, 2.08, 50.85], [-8.56, 7.17, 50.73], [-9.45, 5.89, 48.41], [-1.29, 5.84, 48.41], [-9.45, 2.02, 46.04], [-8.58, 7.13, 46.04], [-9.45, 5.89, 43.67], [-1.29, 5.84, 43.67], [-9.45, 2.02, 41.3], [-8.58, 7.13, 41.3], [-9.45, 5.89, 38.93], [-1.29, 5.84, 38.93], [-9.45, 2.02, 36.57], [-8.58, 7.13, 36.57], [-9.39, 5.92, 34.06], [-1.23, 5.9, 34.28], [-9.06, 2.49, 31.36], [-8.71, 6.98, 31.4], [-6.08, 2.91, 52.6], [-8.71, 3.05, 53.44], [-5.77, 7.25, 50.85], [-4.91, 4.59, 50.73], [-5.8, 3.31, 48.41], [-8.58, 3.25, 48.41], [-5.8, 7.19, 46.04], [-4.93, 4.55, 46.04], [-5.8, 3.31, 43.67], [-8.58, 3.25, 43.67], [-5.8, 7.19, 41.3], [-4.93, 4.55, 41.3], [-5.8, 3.31, 38.93], [-8.58, 3.25, 38.93], [-5.8, 7.19, 36.57], [-4.93, 4.55, 36.57], [-5.91, 3.34, 34.27], [-8.63, 3.22, 34.09], [-5.65, 7.19, 32.06], [-4.84, 4.5, 31.97]], "relaxed_positions_A": [[-4.06, 3.8, 8.26], [-2.75, 5.78, 8.28], [-2.75, 1.87, 8.3], [-4.12, 7.72, 8.3], [-1.36, 1.85, 10.19], [-5.46, 3.82, 10.19], [-5.47, 7.69, 10.21], [-1.37, 5.77, 10.22], [-4.1, 7.66, 12.12], [-2.74, 1.87, 12.14], [-2.73, 5.75, 12.14], [-4.1, 3.84, 12.16], [-1.37, 5.72, 14.05], [-5.47, 7.68, 14.07], [-5.47, 3.8, 14.07], [-1.37, 1.89, 14.09], [-4.1, 3.79, 15.99], [-2.74, 5.75, 16.01], [-2.74, 1.88, 16.01], [-4.1, 7.71, 16.03], [-1.37, 1.86, 17.93], [-5.47, 3.82, 17.95], [-5.47, 7.7, 17.95], [-1.37, 5.78, 17.97], [-4.1, 7.69, 19.87], [-2.74, 1.89, 19.89], [-2.74, 5.77, 19.89], [-4.1, 3.85, 19.91], [-1.37, 5.76, 21.81], [-5.47, 7.72, 21.83], [-5.47, 3.84, 21.83], [-1.37, 1.92, 21.85], [-4.1, 3.83, 23.75], [-2.74, 5.79, 23.77], [-2.74, 1.91, 23.77], [-4.1, 7.75, 23.79], [-1.45, 1.9, 25.74], [-5.4, 3.82, 25.76], [-5.4, 7.71, 25.74], [-1.42, 5.82, 25.76], [-4.1, 7.7, 27.73], [-2.73, 1.89, 27.82], [-2.7, 5.78, 27.78], [-4.12, 3.9, 27.83], [-1.21, 5.58, 29.64], [-5.69, 0.1, 29.53], [-5.75, 4.01, 29.61], [-1.07, 1.78, 29.61], [-4.94, 3.8, 7.06], [-1.85, 5.8, 7.04], [-1.89, 1.84, 7.07], [-4.99, 7.72, 7.08], [-9.53, 3.8, 8.26], [-8.22, 5.78, 8.28], [-8.22, 1.87, 8.3], [-9.59, 7.72, 8.3], [-6.83, 1.85, 10.19], [-10.94, 3.82, 10.19], [-0.0, 7.69, 10.21], [-6.84, 5.77, 10.22], [-9.57, 7.66, 12.12], [-8.21, 1.87, 12.14], [-8.2, 5.75, 12.14], [-9.57, 3.84, 12.16], [-6.84, 5.72, 14.05], [0.0, 7.68, 14.07], [0.0, 3.8, 14.07], [-6.84, 1.89, 14.09], [-9.57, 3.79, 15.99], [-8.21, 5.75, 16.01], [-8.21, 1.88, 16.01], [-9.57, 7.71, 16.03], [-6.84, 1.86, 17.93], [0.0, 3.82, 17.95], [0.0, 7.7, 17.95], [-6.84, 5.78, 17.97], [-9.57, 7.69, 19.87], [-8.21, 1.89, 19.89], [-8.21, 5.77, 19.89], [-9.57, 3.85, 19.91], [-6.84, 5.76, 21.81], [0.0, 7.72, 21.83], [0.0, 3.84, 21.83], [-6.84, 1.92, 21.85], [-9.57, 3.83, 23.75], [-8.21, 5.79, 23.77], [-8.21, 1.91, 23.77], [-9.57, 7.75, 23.79], [-6.78, 1.87, 25.66], [-0.08, 3.85, 25.64], [-0.07, 7.75, 25.68], [-6.76, 5.79, 25.68], [-9.55, 7.69, 27.5], [-8.2, 1.92, 27.54], [-8.26, 5.78, 27.45], [-9.56, 3.84, 27.46], [-7.14, 5.93, 29.46], [-10.72, 7.49, 29.55], [-10.7, 3.74, 29.45], [-7.06, 2.07, 29.63], [-10.41, 3.8, 7.06], [-7.32, 5.8, 7.04], [-7.36, 1.84, 7.07], [-10.46, 7.72, 7.08], [-2.46, 0.31, 52.63], [-5.1, 0.46, 53.47], [-2.15, 4.65, 50.88], [-1.3, 1.99, 50.76], [-2.19, 0.71, 48.44], [-4.97, 0.66, 48.44], [-2.19, 4.59, 46.07], [-1.32, 1.95, 46.07], [-2.19, 0.71, 43.7], [-4.97, 0.66, 43.7], [-2.19, 4.59, 41.33], [-1.32, 1.95, 41.33], [-2.19, 0.71, 38.96], [-4.97, 0.66, 38.97], [-2.19, 4.59, 36.6], [-1.32, 1.95, 36.6], [-2.22, 0.76, 34.25], [-4.98, 0.76, 34.36], [-2.06, 4.77, 31.95], [-1.05, 2.14, 32.15], [-9.76, 5.48, 52.63], [-1.45, 5.63, 53.47], [-9.45, 2.06, 50.88], [-8.59, 7.16, 50.76], [-9.48, 5.88, 48.44], [-1.32, 5.83, 48.44], [-9.48, 2.0, 46.07], [-8.61, 7.12, 46.07], [-9.48, 5.88, 43.7], [-1.32, 5.83, 43.7], [-9.48, 2.0, 41.33], [-8.61, 7.12, 41.33], [-9.48, 5.88, 38.96], [-1.32, 5.83, 38.97], [-9.48, 2.0, 36.6], [-8.61, 7.12, 36.6], [-9.42, 5.9, 34.07], [-1.26, 5.94, 34.33], [-9.07, 2.68, 31.29], [-8.69, 6.99, 31.41], [-6.11, 2.9, 52.63], [-8.75, 3.04, 53.47], [-5.8, 7.23, 50.88], [-4.94, 4.58, 50.76], [-5.84, 3.3, 48.44], [-8.61, 3.24, 48.44], [-5.84, 7.17, 46.07], [-4.97, 4.53, 46.07], [-5.84, 3.3, 43.7], [-8.61, 3.24, 43.7], [-5.84, 7.17, 41.33], [-4.97, 4.53, 41.33], [-5.84, 3.3, 38.96], [-8.61, 3.24, 38.97], [-5.84, 7.17, 36.6], [-4.97, 4.53, 36.6], [-5.96, 3.34, 34.29], [-8.69, 3.2, 34.1], [-5.51, 7.2, 32.02], [-4.84, 4.47, 31.99]], "largest_force_eV_per_A": 0.04}, "notes_on_the_results": {"warnings": ["Alone, the slab of Si₃Ge has states deep in its gap, as a face that isn't fully reconstructed does. Its bare levels, the dipole and the work may therefore be far from a real surface's, and so may the line-up where the crystals hardly bond.", "r²SCAN inverts InSb's bands, at least with spin–orbit coupling, so its shifts are those of its p and s levels at Γ, which were told apart once beforehand. Its edges are less sure for that.", "In r²SCAN's narrower gaps the two crystals' bands overlap, so charge that passes between them may make the offsets too small."]}, "run_times": ["structure search with the learned potential PET-MAD and D3 (164 atoms): 292 s on 16 vCPUs (Intel Xeon).", "r²SCAN+rVV10 potentials and edges of a bulk crystal in our DFT code, 2 runs (2 to 4 atoms): 4 to 5 s each on 16 vCPUs (AMD EPYC).", "HSE06 band edges of a bulk crystal in our DFT code, 2 runs (2 to 4 atoms): 6 to 7 s each on 16 vCPUs (AMD EPYC).", "r²SCAN+rVV10 relaxation of a slab in our DFT code, 3 runs (60 to 164 atoms): 82 to 324 s each on 16 vCPUs (AMD EPYC, Intel Xeon).", "r²SCAN+rVV10 single point of a slab in our DFT code, 3 runs (60 to 164 atoms): 28 to 183 s each on 16 vCPUs (AMD EPYC)."]}